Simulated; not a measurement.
{"material": "P-4m2 InGaP₂(112) [zincblende (110)] on F-43m ScAuSn(110)", "family": "junctions of semiconductors and insulators", "design": {"substrate": "ScAuSn", "film": "InGaP2", "fit": 1}, "method": "One abrupt interface between two stoichiometric slabs in vacuum, at 0 K, with the film strained to the substrate. Indices are on the axes of each space group's standard setting. Each crystal was relaxed beforehand in r²SCAN+rVV10 in VASP. The learned potential PET-MAD ranked its faces and endings, and with D3 chose the arrangement, and but for magnetic metals and some other magnets set the film's thinning and inner displacements and each slab's far face, which DFT holds as they are. r²SCAN+rVV10 in our DFT code (PAW, 480 eV, dipole correction) relaxed up to 6 Å on each side of the interface, and the same atoms of each slab alone, for up to three pairs of endings. The values are those of the pair with the highest work of separation less the cost of its two cuts, which is the potential's less what the bare slabs gain in DFT. Band edges are those of the unstrained bulk crystals in HSE06, plus any spin–orbit shift from r²SCAN in VASP, lined up by the atoms' potentials in each slab's middle, and followed to the interface along any field there.", "check_against_measurements": {"summary": "The valence offsets were compared with published measurements on 103 pairs, whatever face was measured, and the conduction offsets on 40, many of them derived from measured gaps. They were 0.91 and 0.93 eV off (root mean square). Half of the valence offsets were within 0.38 eV, but 19 missed by over 1 eV, and the worst by 3.9 eV. Sorted afterwards, those with a face that is said to be made neutral by a partly filled plane, or with a warning of a field, did no better than predicting no change, and those with a gap of over 6 eV were about 1.2 eV off. The work and the dipole are unchecked. About a fifth of the library was added after this comparison: most of its magnets, ordered alloys and semimetals, every crystal of over 24 atoms, and those with Pr, Nd or a noble gas.", "properties": {"valence offset": {"bar": "missed, with a mean error in a change of 0.92 eV, against a bar of 0.35 and 1.76 for predicting no change", "least_change_taken_as_resolved": "0.95 eV"}, "conduction offset": {"bar": "missed, with a mean error in a change of 0.70 eV, against a bar of 0.35 and 1.42 for predicting no change", "least_change_taken_as_resolved": "0.95 eV"}}}, "known_limit": "Our DFT code often warns that a k-mesh, which is shifted off Γ, lacks the crystal's symmetry. For 107 bulk crystals with that warning, the HSE06 gaps were within 0.1 eV of VASP's. Its effect on the slabs is untested.", "warnings": ["InGaP₂ is a small ordered cell, which stands for a crystal whose mixed atoms are usually disordered. Its gap and band edges may differ from a random one's by a few tenths of an eV.", "Nothing tests how far the two crystals would react in time, or whether this interface could be grown. Other faces, endings or oxygen contents can give very different values."], "substrate": {"formula": "ScAuSn", "space_group": "F-43m", "lattice_lengths_A": [6.45, 6.45, 6.45], "face": "(110)", "cells_in_the_ending": 1, "outer_planes_before_relaxing": "ScAuSn, ScAuSn at 2.3 Å", "on_the_relaxed_bare_face": "each element's outermost atom lies at a depth of 0.0 Å for Sn, 0.3 Å for Sc and 0.3 Å for Au", "hse06_gap_eV": 0.16, "r2scan_rvv10_gap_without_spin_orbit_coupling_eV": 0.22, "spin_orbit_coupling_included": true, "bare_ionisation_energy_eV": 4.15, "bare_electron_affinity_eV": 3.99}, "film": {"formula": "InGaP2", "space_group": "P-4m2", "lattice_lengths_A": [3.985, 3.985, 5.709], "face": "(112)", "cells_in_the_ending": 1, "outer_planes_before_relaxing": "InGaP₂, InGaP₂ at 2.1 Å", "on_the_relaxed_bare_face": "each element's outermost atom lies at a depth of 0.0 Å for P, 0.7 Å for In and 0.8 Å for Ga", "note": "The lattice lengths are the unstrained crystal's, and the bare levels the strained film's.", "hse06_gap_eV": 1.78, "r2scan_rvv10_gap_without_spin_orbit_coupling_eV": 1.39, "spin_orbit_coupling_included": true, "bare_ionisation_energy_eV": 5.53, "bare_electron_affinity_eV": 3.75}, "fit": "2 cells of InGaP₂(112) on 3 of ScAuSn(110), with [11-1] along [1-1-2], in 88.2 Å² and 178 atoms; the film is strained by −0.9% and −1.5% in the plane and +0.8% along its normal", "values": {"valence_offset_eV": -1.1, "conduction_offset_eV": 0.52, "work_of_separation_J_per_m2": 1.53, "shortest_distance_across_A": 2.51, "interface_dipole_eV": 0.28, "alignment": "straddling (type I), with the lower conduction edge in ScAuSn and the higher valence edge in ScAuSn"}, "standard_errors": {}, "definitions": {"valence_offset_eV": "The film's valence edge less the substrate's.", "conduction_offset_eV": "The film's conduction edge less the substrate's.", "work_of_separation_J_per_m2": "The energy to part the interface into two relaxed slabs, with the film still strained.", "shortest_distance_across_A": "The shortest distance between an atom of the substrate and one of the film.", "interface_dipole_eV": "How far joining raises the film's levels against the substrate's, from where a common vacuum level puts them."}, "search": ["the learned potential PET-MAD, with D3's dispersion, relaxed 32 placings, and has a work of separation of 1.51 J/m² for this one", "ScAuSn ends, before relaxing and in one cell of its face, in ScAuSn, ScAuSn at 2.3 Å", "InGaP₂ ends, before relaxing and in one cell of its face, in InGaP₂, InGaP₂ at 2.1 Å", "InGaP₂'s indices are on its ordered cell's axes, and its (112) is the (110) face of its parent zincblende"], "other_endings": [], "bonding": "shortest distance across 2.51 Å (P–Au, the film's atom first); contacts within 1.17 times their covalent radii and 0.7 Å of both atoms' shortest: P–Au 2.3 per nm² at 2.51–2.68 Å, P–Sc 4.5 per nm² at 2.57–2.89 Å, Ga–Au 1.1 per nm² at 2.57 Å, P–Sn 1.1 per nm² at 2.64 Å, In–Au 1.1 per nm² at 2.73 Å, Ga–Sn 1.1 per nm² at 2.82 Å, Ga–Sc 2.3 per nm² at 2.88–3.00 Å, In–Sn 2.3 per nm² at 2.92–3.07 Å, In–Sc 1.1 per nm² at 3.04 Å", "structure": {"cell_A": [[4.561, 6.45, 0.0], [-9.121, 6.45, 0.0], [0.0, 0.0, 57.6]], "symbols": "Sc Au Sn Sc Au Sn Sc Au Sn Sc Au Sn Sc Au Sn Sc Au Sn Sc Au Sn Sc Au Sn Sc Au Sn Sc Au Sn Sc Au Sn Sc Au Sn Sc Au Sn Sc Au Sn Sc Au Sn Sc Au Sn Sc Au Sn Sc Au Sn Sc Au Sn Sc Au Sn Sc Au Sn Sc Au Sn Sc Au Sn Sc Au Sn Sc Au Sn Sc Au Sn Sc Au Sn Sc Au Sn Sc Au Sn Sc Au Sn P In Ga P P In Ga P P In Ga P P In Ga P P In Ga P P In Ga P P In Ga P P In Ga P P In Ga P P In Ga P P In Ga P P In Ga P P In Ga P P In Ga P P In Ga P P In Ga P P In Ga P P In Ga P P In Ga P P In Ga P P In Ga P P In Ga P", "substrate_atoms": 90, "positions_from_the_learned_potential_A": [[-2.28, 9.73, 7.38], [-4.56, 11.41, 7.33], [-2.29, 6.58, 7.05], [-4.56, 6.45, 9.55], [-2.28, 8.03, 9.57], [-4.56, 9.65, 9.56], [-2.28, 9.67, 11.85], [-4.56, 11.29, 11.85], [-2.28, 6.45, 11.85], [-0.0, 6.45, 14.13], [-2.28, 8.06, 14.13], [-4.56, 9.67, 14.13], [-2.28, 9.67, 16.41], [-4.56, 4.84, 16.41], [-2.28, 6.45, 16.41], [-4.56, 6.45, 18.69], [-2.28, 8.06, 18.69], [-0.0, 9.67, 18.69], [-2.28, 9.67, 20.97], [-4.56, 11.29, 20.97], [-2.28, 6.45, 20.97], [-4.56, 6.45, 23.25], [-2.28, 8.06, 23.25], [-4.56, 9.67, 23.25], [-2.28, 9.64, 25.57], [-4.54, 11.28, 25.48], [-2.33, 6.43, 25.55], [-4.93, 6.25, 28.08], [-2.35, 7.96, 27.77], [-4.63, 9.64, 27.74], [2.28, 3.28, 7.38], [-0.0, 4.96, 7.33], [-6.85, 6.58, 7.05], [0.0, 0.0, 9.55], [-6.84, 8.03, 9.57], [-0.0, 3.2, 9.56], [2.28, 3.22, 11.85], [0.0, 4.84, 11.85], [-6.84, 6.45, 11.85], [-4.56, 6.45, 14.13], [-6.84, 8.06, 14.13], [0.0, 3.22, 14.13], [2.28, 3.22, 16.41], [-4.56, 11.29, 16.41], [-6.84, 6.45, 16.41], [0.0, 0.0, 18.69], [-6.84, 8.06, 18.69], [-4.56, 9.67, 18.69], [2.28, 3.22, 20.97], [0.0, 4.84, 20.97], [-6.84, 6.45, 20.97], [0.0, 0.0, 23.25], [-6.84, 8.06, 23.25], [0.0, 3.22, 23.25], [-6.81, 9.69, 25.46], [0.01, 4.93, 25.49], [-6.84, 6.43, 25.5], [-4.48, 12.81, 27.82], [-6.9, 8.04, 27.75], [-0.01, 3.15, 27.51], [-2.28, 3.28, 7.38], [-4.56, 4.96, 7.33], [2.28, 6.58, 7.05], [0.0, 6.45, 9.55], [2.28, 8.03, 9.57], [-0.0, 9.65, 9.56], [-2.28, 3.22, 11.85], [-4.56, 4.84, 11.85], [2.28, 6.45, 11.85], [4.56, 6.45, 14.13], [-2.28, 1.61, 14.13], [-4.56, 3.22, 14.13], [-2.28, 3.22, 16.41], [-0.0, 4.84, 16.41], [2.28, 6.45, 16.41], [0.0, 6.45, 18.69], [-2.28, 1.61, 18.69], [-0.0, 3.22, 18.69], [-2.28, 3.22, 20.97], [-4.56, 4.84, 20.97], [2.28, 6.45, 20.97], [0.0, 6.45, 23.25], [2.28, 8.06, 23.25], [-4.56, 3.22, 23.25], [-2.29, 3.24, 25.49], [-4.59, 4.82, 25.56], [2.32, 6.45, 25.52], [0.1, 6.35, 27.92], [2.37, 7.98, 27.78], [-4.33, 3.16, 27.83], [1.0, 4.43, 50.55], [-3.89, 5.28, 49.86], [-1.6, 8.59, 49.8], [-1.59, 1.16, 50.38], [-0.12, 7.59, 48.29], [-0.14, 5.08, 48.34], [-2.44, 1.87, 48.26], [-2.49, 4.22, 48.1], [-1.28, 1.12, 46.3], [-1.32, 8.29, 46.17], [-3.6, 5.1, 46.17], [0.88, 4.23, 46.14], [-2.42, 4.33, 44.27], [-2.45, 1.82, 44.18], [-0.18, 5.06, 44.18], [-0.24, 7.42, 44.09], [0.99, 4.31, 42.25], [-3.6, 5.03, 42.16], [-1.33, 8.26, 42.16], [3.17, 7.4, 42.07], [-0.17, 7.51, 40.23], [-0.2, 5.01, 40.14], [-2.49, 1.79, 40.14], [-2.55, 4.15, 40.05], [-1.32, 1.04, 38.21], [-1.35, 8.21, 38.12], [-3.64, 5.0, 38.12], [0.86, 4.13, 38.03], [-2.48, 4.24, 36.19], [2.06, 8.19, 36.1], [-0.24, 4.98, 36.09], [-0.3, 7.34, 36.01], [0.86, 4.31, 34.11], [-3.65, 4.91, 34.07], [-1.38, 8.21, 34.1], [3.16, 7.27, 34.0], [-0.19, 7.48, 32.13], [-0.34, 4.99, 31.96], [2.12, 8.0, 32.03], [-2.58, 3.88, 31.98], [3.26, 7.28, 30.0], [-1.36, 8.62, 30.23], [-3.86, 4.67, 30.22], [0.74, 4.25, 29.78], [-3.56, 7.65, 50.55], [0.67, 2.06, 49.86], [2.96, 5.37, 49.8], [-6.15, 4.38, 50.38], [-4.68, 10.82, 48.29], [-4.7, 8.31, 48.34], [-7.0, 5.1, 48.26], [-7.05, 7.45, 48.1], [-5.84, 4.34, 46.3], [3.24, 5.06, 46.17], [0.96, 1.87, 46.17], [-3.68, 7.46, 46.14], [-6.98, 7.55, 44.27], [-7.01, 5.05, 44.18], [-4.74, 8.29, 44.18], [-4.8, 10.65, 44.09], [-3.57, 7.53, 42.25], [0.96, 1.8, 42.16], [3.23, 5.04, 42.16], [-1.39, 10.62, 42.07], [-4.73, 10.73, 40.23], [-4.76, 8.23, 40.14], [-7.05, 5.02, 40.14], [-7.11, 7.38, 40.05], [-5.88, 4.26, 38.21], [3.21, 4.98, 38.12], [0.92, 1.77, 38.12], [-3.7, 7.36, 38.03], [-7.04, 7.47, 36.19], [-2.51, 11.41, 36.1], [-4.8, 8.2, 36.09], [-4.86, 10.56, 36.01], [-3.6, 7.42, 34.17], [0.89, 1.82, 34.15], [3.14, 4.92, 34.1], [-1.46, 10.57, 33.98], [-4.81, 10.64, 32.19], [-4.7, 8.13, 32.02], [-7.2, 5.12, 32.16], [-7.12, 7.46, 32.07], [-6.25, 4.65, 30.12], [-5.83, 11.09, 29.94], [1.05, 1.69, 30.04], [-3.47, 7.02, 30.02]], "relaxed_positions_A": [[-2.28, 9.73, 7.38], [-4.56, 11.41, 7.33], [-2.29, 6.58, 7.05], [-4.56, 6.45, 9.55], [-2.28, 8.03, 9.57], [-4.56, 9.65, 9.56], [-2.28, 9.67, 11.85], [-4.56, 11.29, 11.85], [-2.28, 6.45, 11.85], [0.0, 6.45, 14.13], [-2.28, 8.06, 14.13], [-4.56, 9.67, 14.13], [-2.28, 9.67, 16.41], [-4.56, 4.84, 16.41], [-2.28, 6.45, 16.41], [-4.56, 6.45, 18.69], [-2.28, 8.06, 18.69], [0.0, 9.67, 18.69], [-2.28, 9.67, 20.97], [-4.56, 11.29, 20.97], [-2.28, 6.45, 20.97], [-4.56, 6.45, 23.25], [-2.28, 8.06, 23.25], [-4.56, 9.67, 23.25], [-2.3, 9.64, 25.58], [-4.54, 11.28, 25.49], [-2.32, 6.42, 25.56], [-4.95, 6.25, 28.08], [-2.34, 7.97, 27.78], [-4.63, 9.62, 27.75], [2.28, 3.28, 7.38], [-0.0, 4.96, 7.33], [-6.85, 6.58, 7.05], [0.0, 0.0, 9.55], [-6.84, 8.03, 9.57], [-0.0, 3.2, 9.56], [2.28, 3.22, 11.85], [0.0, 4.84, 11.85], [-6.84, 6.45, 11.85], [-4.56, 6.45, 14.13], [-6.84, 8.06, 14.13], [0.0, 3.22, 14.13], [2.28, 3.22, 16.41], [-4.56, 11.29, 16.41], [-6.84, 6.45, 16.41], [0.0, 0.0, 18.69], [-6.84, 8.06, 18.69], [-4.56, 9.67, 18.69], [2.28, 3.22, 20.97], [0.0, 4.84, 20.97], [-6.84, 6.45, 20.97], [0.0, 0.0, 23.25], [-6.84, 8.06, 23.25], [0.0, 3.22, 23.25], [-6.82, 9.7, 25.47], [0.0, 4.91, 25.49], [-6.84, 6.43, 25.5], [-4.49, 12.81, 27.81], [-6.91, 8.03, 27.73], [-0.02, 3.14, 27.52], [-2.28, 3.28, 7.38], [-4.56, 4.96, 7.33], [2.28, 6.58, 7.05], [0.0, 6.45, 9.55], [2.28, 8.03, 9.57], [-0.0, 9.65, 9.56], [-2.28, 3.22, 11.85], [-4.56, 4.84, 11.85], [2.28, 6.45, 11.85], [4.56, 6.45, 14.13], [-2.28, 1.61, 14.13], [-4.56, 3.22, 14.13], [-2.28, 3.22, 16.41], [0.0, 4.84, 16.41], [2.28, 6.45, 16.41], [0.0, 6.45, 18.69], [-2.28, 1.61, 18.69], [0.0, 3.22, 18.69], [-2.28, 3.22, 20.97], [-4.56, 4.84, 20.97], [2.28, 6.45, 20.97], [0.0, 6.45, 23.25], [2.28, 8.06, 23.25], [-4.56, 3.22, 23.25], [-2.29, 3.23, 25.49], [-4.59, 4.82, 25.55], [2.31, 6.43, 25.51], [0.09, 6.34, 27.9], [2.35, 7.96, 27.77], [-4.31, 3.19, 27.84], [1.0, 4.44, 50.57], [-3.88, 5.29, 49.88], [-1.59, 8.61, 49.82], [-1.58, 1.17, 50.39], [-0.12, 7.61, 48.31], [-0.13, 5.1, 48.36], [-2.43, 1.89, 48.28], [-2.48, 4.24, 48.12], [-1.27, 1.13, 46.32], [-1.31, 8.3, 46.19], [-3.59, 5.11, 46.19], [0.88, 4.25, 46.16], [-2.41, 4.34, 44.29], [-2.44, 1.83, 44.2], [-0.17, 5.07, 44.2], [-0.23, 7.43, 44.11], [0.99, 4.32, 42.27], [-3.59, 5.04, 42.18], [-1.32, 8.28, 42.18], [3.17, 7.41, 42.09], [-0.16, 7.52, 40.25], [-0.19, 5.02, 40.16], [-2.48, 1.81, 40.16], [-2.54, 4.17, 40.07], [-1.32, 1.05, 38.23], [-1.34, 8.22, 38.14], [-3.63, 5.01, 38.14], [0.86, 4.14, 38.05], [-2.47, 4.25, 36.21], [2.06, 8.2, 36.12], [-0.23, 4.99, 36.11], [-0.29, 7.35, 36.03], [0.86, 4.33, 34.13], [-3.64, 4.92, 34.07], [-1.37, 8.22, 34.1], [3.16, 7.27, 34.02], [-0.18, 7.5, 32.14], [-0.34, 5.0, 31.95], [2.13, 7.99, 32.03], [-2.57, 3.89, 32.0], [3.27, 7.3, 30.0], [-1.38, 8.65, 30.24], [-3.85, 4.65, 30.21], [0.75, 4.27, 29.77], [-3.56, 7.66, 50.57], [0.68, 2.07, 49.88], [2.97, 5.38, 49.82], [-6.14, 4.39, 50.39], [-4.68, 10.83, 48.31], [-4.69, 8.32, 48.36], [-7.0, 5.11, 48.28], [-7.04, 7.46, 48.12], [-5.83, 4.36, 46.32], [3.25, 5.07, 46.19], [0.97, 1.88, 46.19], [-3.68, 7.47, 46.16], [-6.97, 7.56, 44.29], [-7.0, 5.06, 44.2], [-4.73, 8.3, 44.2], [-4.79, 10.66, 44.11], [-3.57, 7.54, 42.27], [0.97, 1.81, 42.18], [3.24, 5.05, 42.18], [-1.39, 10.64, 42.09], [-4.72, 10.75, 40.25], [-4.75, 8.24, 40.16], [-7.04, 5.03, 40.16], [-7.1, 7.39, 40.07], [-5.88, 4.28, 38.23], [3.22, 5.0, 38.14], [0.93, 1.78, 38.14], [-3.7, 7.37, 38.05], [-7.03, 7.48, 36.21], [-2.5, 11.43, 36.12], [-4.79, 8.21, 36.11], [-4.85, 10.57, 36.03], [-3.59, 7.43, 34.17], [0.9, 1.84, 34.15], [3.14, 4.92, 34.11], [-1.46, 10.58, 33.99], [-4.81, 10.64, 32.22], [-4.68, 8.12, 32.0], [-7.21, 5.14, 32.17], [-7.12, 7.48, 32.08], [-6.24, 4.69, 30.15], [-5.82, 11.12, 29.96], [1.05, 1.68, 30.02], [-3.44, 7.01, 30.02]], "largest_force_eV_per_A": 0.031}, "run_times": ["structure search with the learned potential PET-MAD and D3 (178 atoms): 370 s on 16 vCPUs (AMD EPYC).", "r²SCAN+rVV10 potentials and edges of a bulk crystal in our DFT code, 2 runs (3 to 4 atoms): 4 to 5 s each on 16 vCPUs (AMD EPYC).", "HSE06 band edges of a bulk crystal in our DFT code, 2 runs (3 to 4 atoms): 8 to 10 s each on 16 vCPUs (AMD EPYC).", "r²SCAN+rVV10 relaxation of a slab in our DFT code, 3 runs (88 to 178 atoms): 86 to 969 s each on 16 vCPUs (AMD EPYC, Intel Xeon).", "r²SCAN+rVV10 single point of a slab in our DFT code, 3 runs (88 to 178 atoms): 36 to 512 s each on 16 vCPUs (AMD EPYC, Intel Xeon)."]}